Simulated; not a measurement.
{"series": "On GaF₃(01-12) at its fivefold site, one Ga atom takes one PEt₃ after another", "what_changes": "their number", "about": "These values are gathered from the members' own records, and the series may have further members that aren't given here. A pair of members is compared in the methods that have both. The methods disagree on it if two put it in opposite orders, each by more than any stated margin, and it's otherwise too close to tell if one is within that margin. Signs are counted likewise. A percentage is null where the mean size is within the margin. Agreement between methods doesn't show that they're right.", "quantities": [{"quantity": "the energy of the whole removal from this site, in eV", "methods_and_checks": ["A model of a step in thermal atomic layer etching. Materials and reagents are varied systematically, so this pair needn't be a known or workable etch. Each value is the energy of its equation's right side less the left, so a large positive one is a very unfavourable step. What isn't in square brackets is a gas. Each gas is the one written molecule, though some would condense or form dimers, as those of Al and Ga do strongly. Plane-wave PAW DFT, with no zero-point terms. Learned potentials proposed the structures, r²SCAN+rVV10 converged them, and any other method is a single point on those. RPBE has no dispersion term, so can put a state that dispersion binds, as it does a large adsorbed molecule, far too high. This sort of step hasn't been checked against measurements on surfaces. With two or more ligands on the atom, one search alone can miss a far lower form. "], "members": [{"member": "1", "note": "[surface] + PEt₃ → [vacancy] + GaF₃(PEt₃). In r²SCAN+rVV10 the vacancy can heal by 1.1 eV.", "r²SCAN+rVV10": 2.76, "HSE06-D3(BJ)": 2.3, "rev-vdW-DF2": 1.96, "RPBE": 0.83, "ωB97M-V": 2.7}, {"member": "2", "note": "[surface] + 2 PEt₃ → [vacancy] + GaF₃(PEt₃)₂. In r²SCAN+rVV10 the vacancy can heal by 1.1 eV.", "r²SCAN+rVV10": 1.93, "HSE06-D3(BJ)": 1.57, "rev-vdW-DF2": 1.25, "RPBE": 0.6, "ωB97M-V": 1.97}], "agreement": {"margin": 0.03, "all methods but RPBE": {"on_each_member's_sign": {"agree": 2, "disagree": 0}, "on_each_pair's_order": {"agree": 1, "disagree": 0}}, "all methods": {"on_each_member's_sign": {"agree": 2, "disagree": 0}, "on_each_pair's_order": {"agree": 1, "disagree": 0}}, "HSE06-D3(BJ) against r²SCAN+rVV10": {"on_each_member's_sign": {"agree": 2, "disagree": 0}, "on_each_pair's_order": {"agree": 1, "disagree": 0}, "mean_difference": -0.41, "mean_absolute_difference_as_percent_of_the_mean_size": 17.5, "mean_absolute_difference_in_changes_between_members_as_percent_of_their_mean_size": 12.0}, "rev-vdW-DF2 against r²SCAN+rVV10": {"on_each_member's_sign": {"agree": 2, "disagree": 0}, "on_each_pair's_order": {"agree": 1, "disagree": 0}, "mean_difference": -0.74, "mean_absolute_difference_as_percent_of_the_mean_size": 31.6, "mean_absolute_difference_in_changes_between_members_as_percent_of_their_mean_size": 14.5}, "ωB97M-V against r²SCAN+rVV10": {"on_each_member's_sign": {"agree": 2, "disagree": 0}, "on_each_pair's_order": {"agree": 1, "disagree": 0}, "mean_difference": -0.01, "mean_absolute_difference_as_percent_of_the_mean_size": 2.1, "mean_absolute_difference_in_changes_between_members_as_percent_of_their_mean_size": 12.0}, "RPBE against r²SCAN+rVV10": {"on_each_member's_sign": {"agree": 2, "disagree": 0}, "on_each_pair's_order": {"agree": 1, "disagree": 0}, "mean_difference": -1.63, "mean_absolute_difference_as_percent_of_the_mean_size": 69.5, "mean_absolute_difference_in_changes_between_members_as_percent_of_their_mean_size": 72.3}}}, {"quantity": "the energy of the whole removal from the bulk crystal, in eV", "methods_and_checks": ["A model of a step in thermal atomic layer etching. Materials and reagents are varied systematically, so this pair needn't be a known or workable etch. Each value is the energy of its equation's right side less the left, so a large positive one is a very unfavourable step. What isn't in square brackets is a gas. Each gas is the one written molecule, though some would condense or form dimers, as those of Al and Ga do strongly. Plane-wave PAW DFT, with no zero-point terms. Learned potentials proposed the structures, r²SCAN+rVV10 converged them, and any other method is a single point on those. RPBE has no dispersion term, so can put a state that dispersion binds, as it does a large adsorbed molecule, far too high. This sort of step hasn't been checked against measurements on surfaces. With two or more ligands on the atom, one search alone can miss a far lower form. "], "members": [{"member": "1", "note": "[Ga's share of the crystal] + PEt₃ → GaF₃(PEt₃).", "r²SCAN+rVV10": 0.93, "HSE06-D3(BJ)": 0.6, "rev-vdW-DF2": 0.44, "RPBE": -0.31, "ωB97M-V": 0.91}, {"member": "2", "note": "[Ga's share of the crystal] + 2 PEt₃ → GaF₃(PEt₃)₂.", "r²SCAN+rVV10": 0.1, "HSE06-D3(BJ)": -0.13, "rev-vdW-DF2": -0.27, "RPBE": -0.54, "ωB97M-V": 0.18}], "agreement": {"margin": 0.03, "all methods but RPBE": {"on_each_member's_sign": {"agree": 1, "disagree": 1}, "on_each_pair's_order": {"agree": 1, "disagree": 0}}, "all methods": {"on_each_member's_sign": {"agree": 0, "disagree": 2}, "on_each_pair's_order": {"agree": 1, "disagree": 0}}, "HSE06-D3(BJ) against r²SCAN+rVV10": {"on_each_member's_sign": {"agree": 1, "disagree": 1}, "on_each_pair's_order": {"agree": 1, "disagree": 0}, "mean_difference": -0.28, "mean_absolute_difference_as_percent_of_the_mean_size": 54.4, "mean_absolute_difference_in_changes_between_members_as_percent_of_their_mean_size": 12.0}, "rev-vdW-DF2 against r²SCAN+rVV10": {"on_each_member's_sign": {"agree": 1, "disagree": 1}, "on_each_pair's_order": {"agree": 1, "disagree": 0}, "mean_difference": -0.43, "mean_absolute_difference_as_percent_of_the_mean_size": 83.5, "mean_absolute_difference_in_changes_between_members_as_percent_of_their_mean_size": 14.5}, "ωB97M-V against r²SCAN+rVV10": {"on_each_member's_sign": {"agree": 2, "disagree": 0}, "on_each_pair's_order": {"agree": 1, "disagree": 0}, "mean_difference": 0.03, "mean_absolute_difference_as_percent_of_the_mean_size": 9.7, "mean_absolute_difference_in_changes_between_members_as_percent_of_their_mean_size": 12.0}, "RPBE against r²SCAN+rVV10": {"on_each_member's_sign": {"agree": 0, "disagree": 2}, "on_each_pair's_order": {"agree": 1, "disagree": 0}, "mean_difference": -0.94, "mean_absolute_difference_as_percent_of_the_mean_size": 182.5, "mean_absolute_difference_in_changes_between_members_as_percent_of_their_mean_size": 72.3}}}]}